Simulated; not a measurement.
{"film": "amorphous In–Ga–Zn oxide (In:Ga:Zn = 3:1:1)", "defect": "one H in an oxygen vacancy", "series": "Single H atoms in oxygen vacancies in amorphous In–Ga–Zn oxide (In:Ga:Zn = 3:1:1), from site to site", "method": "Plane-wave PAW DFT in our DFT code, at the one k-point (¼, ¼, ¼) and at the film's own fixed lattice. r²SCAN found the structures, with the middle of a smooth cutoff at 330 eV in the searches and then at 540 eV. HSE06, DD-PBE0 and HISS are single points at those structures, at 510 eV. DD-PBE0 has 1/ε∞ = 0.26 of exact exchange, by the film's calculated ε∞, and HISS is a double range-separated hybrid. An even number of electrons was relaxed without spin, and then tested for a lower magnetic state in r²SCAN, but in the hybrids only at saddles with a narrow gap. \"HSE06, relaxed\" is no single point, but has each structure converged again in HSE06. At each charge DFT relaxed starting structures about the site, and for a full shell that stayed there a learned potential proposed more. The lowest form at the site was taken, which needn't be the lowest in the cell. Where hops were searched, it then settled, step by step, into any lower minimum that it reaches with its electrons kept, either over less than 0.2 eV or, if that minimum is no hop away, by a way no higher than its lowest hop. Values are for the settled form unless they say otherwise. Only forms with the H on metal were searched, and a hydroxyl beside trapped electrons may lie lower. Further electrons count as the defect's if a metal within 4.2 Å of the H has a good share of them, so their trap may be a new bond beside it. Some starts at −1 moved metals or an O by 1 to 3 Å to make room for one, and how fast such a form arises is unknown. The learned potential followed up only the first round of those starts, and only where that gave a new or lower form. A hop moves an O or H by over 1.5 Å to another site, or changes what an H is bonded to. It keeps any trapped electrons at every minimum and saddle on its way, and in r²SCAN has a barrier back of at least 0.15 eV. Its barrier is r²SCAN's highest saddle over the start, with no zero-point energy or correction for images. Where it has several, those within 0.1 eV of that one were tested too, and some lower ones, as where its prefactor is large. Its rate adds the waiting time over any of them that lengthens the wait by a quarter or more in some method. An untested one may still be the slowest. A rate is along that one way, and counts no time in any minimum but the start. A hop's end may fall further. A single hop may be undone, so these aren't the activation energies of diffusion. Climbing-image nudged elastic bands (NEBs) ran towards the likeliest neighbouring minima. A saddle was sought at each hump, and any that converged was relaxed down both sides, until saddles, or NEBs with no hump, joined the two ends, or a few rounds had run. The lowest hops found are given, with each sort of end in turn. Rates are from harmonic transition-state theory with quantum modes and no thermal expansion, times Skodje and Truhlar's tunnelling factor for a parabolic barrier. A prefactor is one saddle's rate divided by exp(−barrier/kT), so it includes the zero-point energy, which the barrier leaves out. Every method's rate has r²SCAN's prefactor, in which any other mode within 15 cm⁻¹ of zero counts as 15. The modes are the whole cell's, at the lower cutoff. Structures and charges are r²SCAN's. In, Ga and Zn count as bonded to O within 2.65, 2.35 and 2.5 Å, and to H within 2.45, 2.2 and 2.25. A bond to O is broken or made if it passes that by 0.15 Å on both sides. Coordinates are in Å from the O, the vacant site, the H or the middle of two H.", "film's_making": "The film is modelled by 8 cubic, periodic and stoichiometric cells of 168 atoms, with no surface and no hydrogen of their own. A learned potential cooled each from a melt, at 10 K/ps from 1,900 to 700 K, at no pressure. r²SCAN relaxed the cells to zero pressure, though a cube keeps a shear stress of about 1 GPa, and aged them: it put a vacancy (neutral, and +2) or a proton at each O, or a hydride beside each metal atom, relaxed, undid that and relaxed again, and kept any form that was over 0.04 eV lower with no O–O or metal–metal bond. A wider search can still find lower ones. A sputtered or ALD film isn't made so, and its structure may differ.", "known_errors": "At 34 sites r²SCAN's search was repeated with twice the effort and another seed. Of their 50 lowest barriers, 37 stayed within 0.05 eV. The rest moved by a median of 24%, and three several-fold, mostly as the defect began in another form. At the full cutoff and with opposite finite differences, 12 hops' r²SCAN prefactors moved by 0.08 of a decade (root mean square; 20%), but the harmonic approximation itself wasn't tested. Converged again in cells eight times as large, in r²SCAN at the lower cutoff, 61 barriers moved by 0.10 eV (root mean square; 12% of their mean), and most where the defect rearranges the film widely. Nine more had saddles whose filled level lay over r²SCAN's conduction edge or within 0.3 eV of it, and at least four of those ionised. Even with their electrons kept at the defect, the nine fell by 25% on average (17% in HSE06 at those structures), and two by over 75%. At the same structures, 31 r²SCAN barriers differed in VASP by 0.05 eV (root mean square; 6%). Against the RPA at the same structures, 36 barriers of defects with H were on average 12% lower in r²SCAN, and 7 to 8% in HSE06 and DD-PBE0, while HISS's scattered by 12%. For 24 of bare vacancies, the root mean square difference was 5% in HSE06 and DD-PBE0, 10% in r²SCAN and 14% in HISS.", "lab_check": "We found no measured barrier or rate that is known to be this defect's, so these values are unchecked. Models of films' anneals and transistors' drift that were built on like calculations have missed their tests against measurements.", "cell": {"atoms": "In42 Ga14 Zn14 O98", "side_Å": 12.91, "film's_density_g/cm³": 6.27}, "site": "cell 7, site 151 (In4), an O that was chosen at random, apart from its cell's others", "charges": [{"charge": "+1", "start": {"vacant_O_site_in_the_perfect_film": {"its_metals_(and_how_many_O_each_has)": "In at 2.12 Å (5 O), In at 2.24 Å (5 O), In at 2.34 Å (6 O), In at 2.37 Å (6 O)", "Bader_charge_e": -1.31, "electron's_potential_energy_over_the_mean_at_O_eV": 0.04}, "hydrogen_is": "H on metal", "hydrogen": [{"nearest_O_Å": 2.53, "its_metals": "In at 2.02 Å (4 O), In at 2.04 Å (4 O), In at 2.33 Å (5 O)", "Bader_charge_e": -0.49}]}, "search": "58 relaxations at neighbouring places, 25 NEBs and 38 saddles", "ionising": "It can give electrons to the conduction band, as it becomes a hydroxyl. In r²SCAN the lowest such way found has its top 1.15 eV over the start. That is only an upper bound, and has no rate, since the band lies well over its true edge at this k-point.", "hops": [{"hop": "H moves among the metals", "saddles_on_the_way": 3, "H_moves_Å": [2.3], "film's_change": {"furthest_move": "O by 2.57 Å", "move_over_0.5_Å": "11 O, 3 In and 1 Ga", "bonds_broken": "7 In–O, 1 Ga–O and 3 Zn–O", "bonds_made": "7 In–O, 3 Ga–O and 1 Zn–O"}, "saddle": {"its_unstable_mode_moves_most": "O", "hydrogen": [{"nearest_O_Å": 2.246, "its_metals": "In at 1.78 Å (4 O), In at 2.40 Å (5 O)", "Bader_charge_e": -0.41}], "moving_O's_metals": "In at 2.00 Å (5 O), In at 2.02 Å (5 O)", "atoms_within_3.5_Å_of_the_moving_O_xyz": "O 0.00 0.00 0.00; In -0.66 -1.64 -0.94; In 1.85 0.75 -0.36; H -0.31 0.88 -2.04; O 0.75 2.51 0.27; In -1.23 2.45 -0.48; O -0.95 -2.45 0.98; O 0.99 -0.92 2.97; In 1.10 -2.61 1.66; O -2.37 -1.26 -1.93; O 2.40 -0.17 -2.30; O 3.06 0.49 1.28", "imaginary_wavenumber_cm⁻¹": 99}, "end": {"hydrogen_is": "H on metal", "hydrogen": [{"nearest_O_Å": 2.566, "its_metals": "In at 1.82 Å (5 O), In at 2.23 Å (5 O)", "Bader_charge_e": -0.43}]}, "end_over_the_start_eV": {"r²SCAN": -0.18, "HSE06": -0.03, "DD-PBE0": -0.02, "HISS": 0.15, "HSE06, relaxed": -0.03}, "barrier_eV": {"r²SCAN": 0.94, "HSE06": 1.05, "DD-PBE0": 1.07, "HISS": 1.26, "HSE06, relaxed": 1.05}, "barrier's_range_across_methods": {"eV": 0.32, "percent_of_their_mean": 30}, "zero-point_change_eV": -0.07, "rates": {"100 °C": {"prefactor_THz": 230.0, "log10_of_the_rate_per_second": {"r²SCAN": 1.6, "HSE06": 0.2, "DD-PBE0": -0.1, "HISS": -2.7, "HSE06, relaxed": 0.2}, "range_in_decades": 4.3, "H's_rate_over_D's": 1.0}, "250 °C": {"prefactor_THz": 190.0, "log10_of_the_rate_per_second": {"r²SCAN": 5.2, "HSE06": 4.2, "DD-PBE0": 4.0, "HISS": 2.1, "HSE06, relaxed": 4.2}, "range_in_decades": 3.1, "H's_rate_over_D's": 1.0}, "400 °C": {"prefactor_THz": 170.0, "log10_of_the_rate_per_second": {"r²SCAN": 7.2, "HSE06": 6.4, "DD-PBE0": 6.2, "HISS": 4.8, "HSE06, relaxed": 6.4}, "range_in_decades": 2.4, "H's_rate_over_D's": 1.0}}}, {"hop": "from H on metal to a hydroxyl", "saddles_on_the_way": 3, "H_moves_Å": [1.7], "film's_change": {"furthest_move": "O by 1.12 Å", "move_over_0.5_Å": "5 O, 1 In and 1 Ga", "bonds_broken": "4 In–O, 1 Ga–O and 2 Zn–O", "bonds_made": "3 In–O, 2 Ga–O and 1 Zn–O"}, "saddle": {"its_unstable_mode_moves_most": "H", "hydrogen": [{"nearest_O_Å": 1.429, "next_O_Å": 2.46, "between_those_O_Å": 2.69, "nearest_O's_metals": "Zn at 2.02 Å (4 O), In at 2.23 Å (6 O), In at 2.24 Å (5 O), In at 2.42 Å (6 O)", "its_metals": "In at 1.91 Å (4 O), In at 2.44 Å (5 O)", "Bader_charge_e": -0.01}], "atoms_within_3.5_Å_of_the_moving_H_xyz": "H 0.00 0.00 0.00; O -0.30 1.39 0.10; In 0.63 -1.30 -1.24; In -1.46 0.62 1.86; Zn -0.93 1.35 -1.82; O 0.54 0.25 2.39; O -1.53 -0.68 -2.05; In 1.67 1.83 1.03; O 1.41 0.34 -2.28; In 1.87 -1.34 1.86; O 3.08 0.23 1.04; O 2.50 -2.15 -0.17; O -3.12 -0.27 1.11; In -2.97 -1.48 -0.55", "imaginary_wavenumber_cm⁻¹": 1231}, "end": {"hydrogen_is": "a hydroxyl", "hydrogen": [{"nearest_O_Å": 0.98, "next_O_Å": 2.41, "between_those_O_Å": 2.66, "nearest_O's_metals": "Zn at 2.07 Å (4 O), In at 2.32 Å (5 O), In at 2.37 Å (6 O), In at 2.59 Å (6 O)", "Bader_charge_e": 0.49}], "trapped_electrons": {"of_the_highest_filled_level": "In with 4 O has 20% (and gains 0.75 e), In with 5 O has 4% (and gains 0.12 e)", "closest_of_those_metals": "In–In at 3.45 Å, against 3.59 in the perfect film"}}, "end_over_the_start_eV": {"r²SCAN": 0.59, "HSE06": 0.6, "DD-PBE0": 0.64, "HISS": 0.92}, "barrier_eV": {"r²SCAN": 1.26, "HSE06": 1.37, "DD-PBE0": 1.41, "HISS": 1.68, "HSE06, relaxed": 1.35}, "barrier's_range_across_methods": {"eV": 0.42, "percent_of_their_mean": 30}, "zero-point_change_eV": -0.11, "rates": {"100 °C": {"prefactor_THz": 8300.0, "log10_of_the_rate_per_second": {"r²SCAN": -1.0, "HSE06": -2.6, "DD-PBE0": -3.1, "HISS": -6.8, "HSE06, relaxed": -2.4}, "range_in_decades": 5.7, "H's_rate_over_D's": 3.1}, "250 °C": {"prefactor_THz": 2700.0, "log10_of_the_rate_per_second": {"r²SCAN": 3.3, "HSE06": 2.3, "DD-PBE0": 1.9, "HISS": -0.8, "HSE06, relaxed": 2.4}, "range_in_decades": 4.1, "H's_rate_over_D's": 1.9}, "400 °C": {"prefactor_THz": 1800.0, "log10_of_the_rate_per_second": {"r²SCAN": 5.8, "HSE06": 5.0, "DD-PBE0": 4.7, "HISS": 2.7, "HSE06, relaxed": 5.1}, "range_in_decades": 3.2, "H's_rate_over_D's": 1.7}}, "notes": ["At the end, relaxing in HSE06 led to another structure, with a move of 1.1 Å, so that has no value.", "Its prefactor is unusually large, as the modes are much softer at the saddle. The harmonic rate may be too high, or another of its saddles may limit it."]}, {"hop": "from H on metal to a hydroxyl", "saddles_on_the_way": 3, "H_moves_Å": [2.62], "film's_change": {"furthest_move": "O by 1.13 Å", "move_over_0.5_Å": "5 O, 1 Zn and 3 In", "bonds_broken": "3 In–O and 3 Zn–O", "bonds_made": "3 In–O, 3 Ga–O and 1 Zn–O"}, "saddle": {"its_unstable_mode_moves_most": "H", "hydrogen": [{"nearest_O_Å": 1.491, "its_metals": "In at 1.81 Å (3 O), In at 2.44 Å (5 O)", "Bader_charge_e": -0.07}], "atoms_within_3.5_Å_of_the_moving_H_xyz": "H 0.00 0.00 0.00; O -1.00 0.55 -0.96; In 1.78 -0.28 -0.19; In -2.34 -0.42 0.51; Zn -0.17 2.50 -0.73; O 2.23 1.49 -1.19; O 1.66 -2.02 -1.43; O 0.42 2.73 1.13; O -1.69 -2.11 1.41; O -2.39 0.79 2.17; In -0.69 1.75 2.74; In -1.84 -0.22 -2.86; In 0.06 -2.70 2.16", "imaginary_wavenumber_cm⁻¹": 1117}, "end": {"hydrogen_is": "a hydroxyl", "hydrogen": [{"nearest_O_Å": 0.975, "next_O_Å": 2.09, "between_those_O_Å": 3.03, "nearest_O's_metals": "In at 2.21 Å (6 O), In at 2.28 Å (5 O)", "Bader_charge_e": 0.56}], "trapped_electrons": {"of_the_highest_filled_level": "In with 3 O has 28% (and gains 0.84 e), In with 4 O has 6% (and gains 0.15 e)", "closest_of_those_metals": "In–In at 3.36 Å, against 3.59 in the perfect film"}}, "end_over_the_start_eV": {"r²SCAN": 0.29, "HSE06": 0.31, "DD-PBE0": 0.35, "HISS": 0.64, "HSE06, relaxed": 0.29}, "barrier_eV": {"r²SCAN": 1.3, "HSE06": 1.38, "DD-PBE0": 1.41, "HISS": 1.65, "HSE06, relaxed": 1.36}, "barrier's_range_across_methods": {"eV": 0.35, "percent_of_their_mean": 24}, "zero-point_change_eV": -0.09, "rates": {"100 °C": {"prefactor_THz": 3700.0, "log10_of_the_rate_per_second": {"r²SCAN": -2.0, "HSE06": -3.1, "DD-PBE0": -3.5, "HISS": -6.7, "HSE06, relaxed": -2.9}, "range_in_decades": 4.7, "H's_rate_over_D's": 2.6}, "250 °C": {"prefactor_THz": 1600.0, "log10_of_the_rate_per_second": {"r²SCAN": 2.7, "HSE06": 1.9, "DD-PBE0": 1.6, "HISS": -0.7, "HSE06, relaxed": 2.1}, "range_in_decades": 3.3, "H's_rate_over_D's": 1.8}, "400 °C": {"prefactor_THz": 1100.0, "log10_of_the_rate_per_second": {"r²SCAN": 5.3, "HSE06": 4.7, "DD-PBE0": 4.5, "HISS": 2.7, "HSE06, relaxed": 4.8}, "range_in_decades": 2.6, "H's_rate_over_D's": 1.6}}, "notes": ["Its prefactor is unusually large, as the modes are much softer at the saddle. The harmonic rate may be too high, or another of its saddles may limit it."]}]}], "note_on_the_runs": "A run of rough relaxations has up to four, with the time of all and the steps of the longest.", "run_times": ["rough r²SCAN relaxations of a search, in our DFT code, 18 runs (168 atoms): 346 to 618 s each on 8 vCPUs (AMD EPYC).", "rough r²SCAN bands, with their saddles and descents, in our DFT code, 25 runs (168 atoms): 256 to 2,316 s each on 8 vCPUs (AMD EPYC, Intel Xeon).", "r²SCAN saddle search and single point, in our DFT code, 4 runs (168 atoms): 273 to 412 s each on 8 vCPUs (AMD EPYC).", "single points in HSE06, DD-PBE0, HISS, with the search for lower states, in our DFT code, 6 runs (168 atoms): 41 to 131 s each on one H200.", "HSE06 saddle search and single point, in our DFT code, 3 runs (168 atoms): 37 to 41 s each on one H200.", "r²SCAN relaxation and single point, in our DFT code, 3 runs (168 atoms): 220 to 249 s each on 8 vCPUs (AMD EPYC).", "HSE06 relaxation and single point, in our DFT code, 3 runs (168 atoms): 21 to 27 s each on one H200.", "the whole cell's rough r²SCAN force constants, by finite differences, in our DFT code, 4 runs (168 atoms): 174 to 210 s each on one H200."]}